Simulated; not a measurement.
{"property": "binding of a point defect to a dislocation", "host": "Nb", "host_structure": "bcc", "dislocation": "1/2⟨111⟩ 71° mixed dislocation", "burgers_vector": "1/2⟨111⟩, 2.83 Å long", "line": "⟨111⟩", "glide_plane": "{110}", "defect": "Ir in place of Nb", "series": ["Substitutes for Nb, and its vacancy, at the 1/2⟨111⟩ 71° mixed dislocation in Nb, by defect", "Ir in place of Nb at the dislocations of Nb, by dislocation", "Substitutional Ir at the 1/2⟨111⟩ 71° mixed dislocation in bcc elements, by host"], "definition": "The defect's energy in the perfect crystal less that at its best place found at the core, each over the same cell without it, so that a positive value means attraction. The defect is defined by the atoms added and removed, and may take any shape.", "cell": "A periodic cell of 414 atoms, 8.5 Å long along the line, has two straight dislocations of opposite sign. Each lies 19 Å from the nearest other, and the cell was strained to cancel its mean normal stresses across the line, which leaves shear stresses of up to 0.2 GPa. One dislocation takes the defect.", "method": "Plane-wave PAW DFT in our DFT code, at 0 K, with no vibrations or spin–orbit coupling. Every run has a cutoff of 330 eV (the middle of its fade, and below the program's default for many elements) and Gaussian smearing of 0.25 eV. PBEsol relaxed the structures, at its own lattice. The values in r²SCAN and RPBE are single points on those, scaled to each one's own volume. Each supercell's energy follows our DFT code's search for lower electronic states, magnetic ones included. The reference is a perfect supercell of 216 atoms with the same length along the line. Forces are under 0.02 eV/Å, with the atoms over 11 Å across the line from the defect held, on a 1×1×2 k-mesh that is shifted by a quarter step. Half-shifted meshes of 2×2×7 and 3×3×7 in the two cells, run from the same moments with no new search, change PBEsol's binding by +0.06 eV, which is added to each method's value. They also decide between places within 0.08 eV.", "search": "At the core the learned potential PET-MAD made 32 relaxations, from unlike sites and from random leaps. DFT relaxed 4 structures: the lowest of those and some sites picked for their strain or bonding. The perfect crystal was searched likewise, with 1 in DFT.", "known_errors": "This kind of calculation narrowly missed its check against measurements. r²SCAN gave 9 of 13 bindings within a factor of 1.5 (median error 18%), while H in Al, N in Fe, O in Ta and Ag in Al were 36 to 70% too weak. Differences between like cases had 13 of 16 signs right, but a median error of 53%, where 50% was allowed. That covers only the hosts Al, Fe, Ni, Cu, Ag, Ta and W. In a test with embedded-atom potentials, this cell bound a vacancy 14% more strongly in W and 15% more strongly in Fe than a cell over twice as wide. In 5 DFT repeats, a line at least half as long again changed the binding by 0.015 eV (3%) on average. In 11 random cases, a search twice as wide and from another seed changed none by over 0.03 eV (3%). On nine bindings in Al, Cu, Mo and W, eight of them in smaller cells, r²SCAN in VASP differed by 0.012 eV (2%) on average, and by at most 0.035 eV (9%). On 27 in Al, Nb and Ta it differed by 0.029 eV (4%) on average, and most for Fe, whose moments differed too: by 0.12 eV (14%) in Ta, and by 0.23 eV in Nb, where our DFT code found no binding. In 58 tests of r²SCAN, PBEsol and RPBE on small cells, these settings gave forces within 0.5% of those at 600 eV with the default cores.", "binding_energy_eV": {"PBEsol": 0.05, "r²SCAN": 0.07, "RPBE": 0.11}, "agreement": "All find attraction. They span 0.06 eV, or 78% of their mean size.", "by_place": {"about": "PBEsol's binding at each unlike place that it relaxed, on the relaxations' mesh, plus the finer meshes' change of the best place's binding. So the other rows can be 0.1 eV off.", "columns": ["x from the core's middle (Å)", "y", "the clean site's volume (% over the crystal's)", "nearest atoms", "binding (eV)"], "rows": [[1.3, -0.8, -4.1, "11 Nb at 2.54–3.15 Å", 0.05], [14.1, 0.1, -0.1, "14 Nb at 2.79–3.26 Å", -0.03, "between the dislocations"], [1.3, -5.4, -1.7, "14 Nb at 2.72–3.27 Å", -0.09], [1.7, 2.0, 10.0, "12 Nb at 2.68–3.32 Å", -0.67]]}, "structures_in_PBEsol": {"about": "Of the main states. Atoms are given in Å from the guest, with z along the line, and at the core y normal to {110}. The crystal's nearest neighbours are 2.83 Å apart. A Löwdin charge depends on its basis, and suits only a comparison of the two places.", "clean_core": {"atoms_unlike_the_crystal's_by_common_neighbour_analysis_in_2.83_ang_of_line": {"other": 4}}, "at_the_core": {"ang_from_the_core's_middle": 1.5, "side": "the extra half-plane's (compressed)", "clean_site's_Voronoi_volume_percent_over_the_crystal's": -4.1, "nearest_atoms": "11 Nb at 2.54–3.15 Å", "ang_off_its_site": 0.15, "host_atoms_that_moved_over_0.3_bonds": 0, "Lowdin_charge_e": 0.28, "moment_added_to_the_cell_muB": 0.0, "atoms": ["Ir 0.00 0.00 0.00", "Nb -2.36 0.20 -0.92", "Nb 2.38 0.39 0.84", "Nb 1.33 -2.13 -0.99", "Nb -1.23 -2.24 0.95", "Nb -0.03 0.10 -2.79", "Nb -0.02 0.10 2.81", "Nb 0.24 2.55 -1.22", "Nb 0.23 2.57 1.54", "Nb -2.37 0.17 1.85", "Nb 2.37 0.39 -1.96", "Nb 1.35 -2.16 1.84", "Nb -1.25 -2.25 -1.87", "Nb -2.86 2.68 0.31"]}, "in_the_perfect_crystal": {"nearest_atoms": "14 Nb at 2.80–3.25 Å", "ang_off_its_site": 0.0, "host_atoms_that_moved_over_0.3_bonds": 0, "Lowdin_charge_e": 0.27, "moment_added_to_the_cell_muB": 0.0, "atoms": ["Ir 0.00 0.00 0.00", "Nb 0.00 0.00 -2.80", "Nb -1.32 -2.28 0.94", "Nb 0.00 0.00 2.80", "Nb 1.32 2.28 -0.94", "Nb -2.64 0.00 -0.94", "Nb 2.64 0.00 0.94", "Nb 1.32 -2.28 -0.94", "Nb -1.32 2.29 0.94", "Nb -1.33 -2.30 -1.88", "Nb 1.33 2.30 1.88", "Nb 1.33 -2.30 1.88", "Nb -1.33 2.30 -1.88", "Nb -2.65 0.00 1.88", "Nb 2.65 0.00 -1.88"]}}, "run_times": ["PBEsol relaxation of the host alone in the dipole's cell, with a search for lower electronic states, in our DFT code (414 atoms): 89 s on one H100.", "a search of a defect's sites and shapes, with the learned potential PET-MAD, 2 runs (216 to 414 atoms): 50 to 148 s each on 16 vCPUs (AMD EPYC 9755, Intel Xeon).", "PBEsol relaxation of the defect in the dipole's cell, with a search for lower electronic states, in our DFT code, 4 runs (414 atoms): 92 to 100 s each on one H100.", "PBEsol single point of the host alone in the dipole's cell, on a finer mesh, in our DFT code (414 atoms): 35 s on one H100.", "PBEsol single point of the defect in the dipole's cell, on a finer mesh, in our DFT code (414 atoms): 33 s on one H100.", "r²SCAN single point of the defect in the dipole's cell, with a search for lower electronic states, in our DFT code (414 atoms): 159 s on one H100.", "r²SCAN single point of the host alone in the dipole's cell, with a search for lower electronic states, in our DFT code (414 atoms): 125 s on one H100.", "RPBE single point of the defect in the dipole's cell, with a search for lower electronic states, in our DFT code (414 atoms): 74 s on one H100.", "RPBE single point of the host alone in the dipole's cell, with a search for lower electronic states, in our DFT code (414 atoms): 71 s on one H100.", "PBEsol relaxation of the host alone in the perfect supercell, with a search for lower electronic states, in our DFT code (216 atoms): 707 s on 16 vCPUs (AMD EPYC).", "PBEsol relaxation of the defect in the perfect supercell, with a search for lower electronic states, in our DFT code (216 atoms): 29 s on one H100.", "PBEsol single point of the host alone in the perfect supercell, on a finer mesh, in our DFT code (216 atoms): 22 s on one H200.", "PBEsol single point of the defect in the perfect supercell, on a finer mesh, in our DFT code (216 atoms): 20 s on one H100.", "r²SCAN single point of the defect in the perfect supercell, with a search for lower electronic states, in our DFT code (216 atoms): 42 s on one H100.", "r²SCAN single point of the host alone in the perfect supercell, with a search for lower electronic states, in our DFT code (216 atoms): 1,597 s on 16 vCPUs (AMD EPYC).", "RPBE single point of the defect in the perfect supercell, with a search for lower electronic states, in our DFT code (216 atoms): 26 s on one H100.", "RPBE single point of the host alone in the perfect supercell, with a search for lower electronic states, in our DFT code (216 atoms): 891 s on 16 vCPUs (AMD EPYC)."]}